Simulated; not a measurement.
{"formula": "Fr3SiTe3", "space_group": "C2/m", "property": "relaxed structure and formation energy", "method": {"name": "r²SCAN+rVV10", "program": "dft", "known_error": "On compounds with a large volume per atom in our tests, it missed measured formation enthalpies by 0.06 eV per atom and volumes by 1.7% on average."}, "notes": ["A learned potential took the relaxation's first steps, and DFT finished it. No distortion of lower symmetry was looked for, except any that an order of spins or orbitals brings, so the crystal may be unstable against one.", "The values with spin–orbit coupling rest on a further run, with no atom moved. All the others leave it out.", "The hull is built from a list of measured and predicted phases of these elements, in the same method. Most of those were relaxed by a learned potential and then loosely by DFT, which in a few left the potential's cell as it was.", "A label such as Fr1 counts that element's sites, in the structure's order.", "Nearly all the compounds of Fr from which the hull is built are copies of like elements' compounds, so a missing competing phase is likelier than usual.", "Francium has no stable isotope, so this crystal is radioactive.", "The gap in r²SCAN+rVV10 is typically 20 to 30% too narrow, by our tests.", "With spin–orbit coupling a gap in r²SCAN+rVV10 is usually too narrow, so it needn't be nearer the real one than the gap without."], "structure": {"cell": {"a": 10.328, "b": 14.948, "c": 9.407, "beta": 115.43}, "sites": [["Fr", "4e", 0.25, 0.25, 0], ["Fr", "4h", 0, 0.1675, 0.5], ["Fr", "4i", 0.2744, 0, 0.3226], ["Si", "4i", 0.4004, 0, 0.8681], ["Te", "4i", 0.1568, 0, 0.8741], ["Te", "8j", 0.0873, 0.3626, 0.2831]], "relaxed_in": "r²SCAN+rVV10", "before_relaxation": {"source": "a guess, made by putting other elements into another crystal's structure, with its cell estimated from like compounds, by learned potentials and a fit to DFT's volumes", "space_group": "C2/m", "cell": {"a": 10.506, "b": 15.049, "c": 9.594, "beta": 116.41}, "sites": [["Fr", "4e", 0.25, 0.25, 0], ["Fr", "4h", 0, 0.1664, 0.5], ["Fr", "4i", 0.2805, 0, 0.3227], ["Si", "4i", 0.3981, 0, 0.867], ["Te", "4i", 0.1557, 0, 0.8762], ["Te", "8j", 0.0906, 0.3607, 0.2832]]}}, "values": {"formation_energy_eV_per_atom": -0.96, "energy_above_hull_meV_per_atom": 0, "band_gap_eV": 1.94, "gap_is_direct": false, "least_direct_gap_eV": 2.16, "density_g_per_cm3": 5.47, "volume_Å3_per_atom": 46.84, "magnetic_order": "none", "formation_energy_with_spin_orbit_eV_per_atom": -0.96, "band_gap_with_spin_orbit_eV": 1.82, "least_direct_gap_with_spin_orbit_eV": 2.01, "dimensions_of_bonding": 3, "is_polar": false, "nearest_neighbours_Å": {"Si–Si": 2.45, "Si–Te": 2.53, "Fr–Te": 3.75}, "neighbours": {"Fr1": "6 Te (2 at 3.75, 2 at 3.91 and 2 at 4.07 Å)", "Fr2": "6 Te (4 at 3.88 and 2 at 4.05 Å)", "Fr3": "6 Te at 3.86 to 4.02 Å", "Si": "1 Si at 2.45 Å and 3 Te (2 at 2.53 and 1 at 2.54 Å) [SiTe₃, with angles of 108°]", "Te1": "1 Si at 2.54 Å and 6 Fr at 3.86 to 4.05 Å", "Te2": "1 Si at 2.53 Å and 6 Fr at 3.75 to 4.07 Å"}, "lowest_mixture_of_other_formulas": [{"formula": "Fr4SiTe4", "space_group": "P-43n", "share_of_atoms": 0.964, "formation_energy_eV_per_atom": -0.989, "structure_is_by_analogy": true}, {"formula": "Si", "share_of_atoms": 0.036}], "energy_above_that_mixture_meV_per_atom": -6}, "notes_on_the_results": {"notes": ["The formation energy is relative to bcc Fr (a calculated form, as the solid has never been made), diamond Si and trigonal Te.", "No other structure of this formula was found to lie lower.", "The relaxed crystal is itself among the listed phases, one built by analogy with a form of K₃SiTe₃.", "No moments survive from a start with parallel spins.", "The band gap is indirect, from the zone-boundary point k = (0, 1, 0) to a point near k = (0.32, 0, 0.32). The least direct gap lies at a point near k = (0.46, 0, 0.26). Here k is in the reciprocal axes of the conventional cell."]}, "run_times": {"relaxation_and_ground_state": ["The learned potential PET-MAD, first guess at the structure, which DFT may not use (14 atoms): 14 s on 4 vCPUs (AMD EPYC).", "r²SCAN+rVV10 single point, 2 runs (14 atoms, 16 k-points): 94 s and 2.5 min (spin-polarised) on 4 vCPUs (Intel Xeon).", "r²SCAN+rVV10 relaxation, 2 runs (14 atoms): 25 s (4×4×4 k-mesh, 2 steps) and 57 s (16 k-points, 7 steps) on 16 vCPUs (AMD EPYC).", "r²SCAN+rVV10 single point with band energies, 3 runs (14 atoms, 16 k-points): from 18 s (bands at 57 k-points) to 38 s (bands at 22 k-points) on 16 vCPUs, summing to 79 s.", "r²SCAN+rVV10+SOC single point with band energies, 2 runs (14 atoms, 16 k-points): 3.0 min (bands at 13 k-points) and 15 min (with a search for the band edges over many further k-points) on 16 vCPUs.", "Together these used 5.7 vCPU-hours."]}}